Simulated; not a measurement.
{"property": "nucleation of a metal on a surface: a small cluster, flat against heaped", "metal": "Ag", "atoms": 4, "substrate": "Mo(110), with half a layer of O in threefold hollows (2×1)", "series": ["Ag clusters on Mo(110), with half a layer of O in threefold hollows (2×1), by the number of atoms", "Clusters of 4 atoms on Mo(110), with half a layer of O in threefold hollows (2×1), by the metal", "Clusters of 4 Ag atoms, by the substrate"], "slab": "The slab was cut from the bulk crystal, with 4 atomic layers. The lowest 2 are held at the bulk's places. Its cell has 72 atoms. The pattern of O is borrowed from W(110).", "method": "Plane-wave PAW DFT, with a dipole correction, a 3×3 k-mesh and 0.15 eV of Gaussian smearing, from which the energies are extrapolated to none. r²SCAN+rVV10 (cutoff 570 eV) chose the structures. RPBE (510 eV) and PBEsol (510 eV) relaxed those again wherever they give a value, with no wider search. All are on r²SCAN+rVV10's lattice. In the DFT code each final energy had a search for lower electronic states with collinear spins, which doesn't try every magnetic order. There is no spin–orbit, zero-point or thermal term, and no vibrations were calculated. The free atom is in each method's lowest state, which needn't be the real atom's.", "search": "The learned potentials PET-MAD-S v1.6.0 and PET-OMat-S v1.0.0 (with D3) and a third one relaxed 470 random, grown and altered starts, and any that split or came within 4.3 Å of its periodic image was dropped. r²SCAN+rVV10 at 450 eV on a 2×2 k-mesh shifted off Γ began to relax 19 of their low structures, and went on with 8, of which 2 had the full settings. A potential also chose some of the relaxations' steps, but every structure here ends on DFT's own forces (at most 0.06 eV/Å, or 0.08 in the other relaxed methods).", "definitions": "A cluster is heaped if an atom sits on top of others, or stands over 1.2 Å above one and clearly further from the slab, so an upright one counts. Any other is called flat, and can be tilted, puckered or even three-dimensional. Either may be a saddle. One under which a bond of the slab has parted counts apart, as reacted. Reactions, alloying and defects weren't searched for. But for their difference, the energies are of the lower of flat and heaped, and a positive binding is a gain.", "known_errors": "This method missed our own marks against measurements. In r²SCAN+rVV10, dimers' binding on metals had a median error of 47% (0.09 eV; always guessing the measured median gives 34%), too strong in 6 of 14, with the right sign in 10 of 11 changes over 0.1 eV. Lone atoms' binding, nearly all on metals, had a median error of 26% (0.53 eV; always guessing the measured median gives 15%), too strong in 21 of 26, with the right sign in 48 of 62 changes over 0.1 eV. Whether the flat cluster of six is the lower gave the observed wetting in 50 of 59 pairs, and wrongly said 'wets' in 9 and 'does not wet' in 0, while guessing that metals alone are wetted gets 50. No nitride, silica or passivated face was among these. A search of twice the effort from another seed, on 25 random pairs of this sort, ended over 0.1 eV lower for 8 of 129 structures and as much higher for 1 (by at most 1.2 eV, or 11% of that one's binding against free atoms). It found 6 forms that the first hadn't, and missed 3. With a denser mesh (and a metal one layer thicker) or a wider sheet, the binding per atom of 12 clusters of four against free atoms moved by at most 0.09 eV (2%). Heaped less flat moved by at most 0.11 eV (10% of its mean size), but for one case whose new search missed the lowest heap, by 2.0 eV.", "doubts": ["Some of these results are doubtful; see the notes after them."], "energies_eV": {"heaped less flat, for the whole cluster (positive if flat is lower)": {"r²SCAN+rVV10": 0.09, "RPBE": -0.42, "PBEsol": -0.13}, "binding per atom, against lone adatoms": {"r²SCAN+rVV10": 0.08, "RPBE": 0.08, "PBEsol": 0.07}, "binding of the last atom, against a lone adatom": {"r²SCAN+rVV10": -0.27, "RPBE": -0.05, "PBEsol": -0.33}, "energy per atom over the bulk metal": {"r²SCAN+rVV10": 0.7, "RPBE": 0.44, "PBEsol": 0.68}, "binding per atom, against free atoms": {"r²SCAN+rVV10": 2.47, "RPBE": 1.58, "PBEsol": 2.4}, "binding against two clusters, of 2 and 2 atoms": {"r²SCAN+rVV10": -0.22, "RPBE": -0.03, "PBEsol": -0.28}}, "agreement_on_the_sign": {"heaped less flat, for the whole cluster (positive if flat is lower)": "the methods disagree", "binding per atom, against lone adatoms": "all 3 methods agree"}, "structures_in_r²SCAN+rVV10": {"surface_cell_ang": [[10.89, 0.0], [-3.63, 10.27]], "flat": {"shape": "planar", "raised_atoms": 0, "distances_between_neighbours_ang": [2.57, 2.82, 2.84, 2.87, 2.9], "each_atom's_nearest_in_the_slab_ang": ["Mo 2.76, O 2.84, Mo 2.89, Mo 3.04", "Mo 2.81, Mo 2.86, Mo 2.90, O 3.03, O 3.04", "O 2.35, O 2.56", "O 2.29"], "heights_over_the_clean_slab's_highest_atom_but_H_ang": [1.17, 1.18, 1.57, 1.76], "largest_move_of_a_slab_atom_but_H_ang": 0.18, "bader_charge_e": 0.34, "atoms'_Hirshfeld_moments_muB": [0.0, 0.0, 0.0, 0.0], "moment_of_the_cell_muB": 0.0, "work_function_eV": 4.16, "binding_within_the_cluster_lifted_off_and_frozen_eV": 4.81, "binding_of_that_frozen_cluster_to_the_slab_eV": 5.06, "distance_to_its_periodic_image_ang": 5.9, "atoms_from_its_middle_ang": ["Ag 0.74 -2.39 -0.25", "Ag -0.80 2.38 -0.24", "Ag 1.26 0.37 0.15", "Ag -1.20 -0.36 0.34"], "nearest_slab_atoms_ang": ["O -2.71 -0.35 -1.37", "O 2.95 -0.23 -1.36", "O 2.00 2.28 -1.38", "Mo 1.38 -1.06 -2.58", "Mo 0.47 1.41 -2.54", "O -1.80 -2.90 -1.41", "Mo -2.17 1.33 -2.53", "Mo -0.33 -3.82 -2.52", "Mo -0.46 4.06 -2.58", "Mo -1.25 -1.23 -2.54", "O -3.61 2.25 -1.39", "Mo 2.28 -3.71 -2.51", "O 3.72 -2.85 -1.39", "O 1.03 4.85 -1.40"]}, "heaped": {"shape": "planar", "raised_atoms": 1, "distances_between_neighbours_ang": [2.65, 2.67, 2.77, 2.79], "each_atom's_nearest_in_the_slab_ang": ["O 4.34", "Mo 2.86, Mo 2.88, Mo 2.90, O 2.97, O 3.14", "Mo 2.80, Mo 2.84, Mo 2.85, O 2.99, O 3.03", "Mo 2.82, Mo 2.85, Mo 2.92, O 2.93, O 3.11, O 3.22"], "heights_over_the_clean_slab's_highest_atom_but_H_ang": [3.46, 1.24, 1.17, 1.16], "largest_move_of_a_slab_atom_but_H_ang": 0.11, "bader_charge_e": -0.11, "atoms'_Hirshfeld_moments_muB": [0.0, 0.0, 0.0, 0.0], "moment_of_the_cell_muB": 0.0, "work_function_eV": 4.3, "binding_within_the_cluster_lifted_off_and_frozen_eV": 4.6, "binding_of_that_frozen_cluster_to_the_slab_eV": 5.18, "distance_to_its_periodic_image_ang": 5.3, "atoms_from_its_middle_ang": ["Ag -0.37 1.00 1.71", "Ag 0.11 -0.35 -0.52", "Ag 1.07 -2.94 -0.59", "Ag -0.81 2.28 -0.60"], "nearest_slab_atoms_ang": ["Mo 1.49 -1.36 -2.87", "Mo -0.32 3.78 -2.93", "Mo -0.21 -4.10 -2.85", "Mo 2.41 -3.99 -2.87", "Mo -2.04 1.05 -2.86", "Mo 0.60 1.17 -2.90", "Mo -1.12 -1.52 -2.84", "O -3.50 1.97 -1.74", "O -2.58 -0.60 -1.74", "O -1.68 -3.18 -1.74", "O 3.87 -3.14 -1.73", "O 2.06 2.01 -1.74", "O 3.01 -0.54 -1.72", "O 1.14 4.57 -1.74", "Mo -2.91 3.62 -2.83"]}}, "lone_adatom": {"binding_against_the_free_atom_eV": {"r²SCAN+rVV10": 2.39, "RPBE": 1.5, "PBEsol": 2.33}, "in_r²SCAN+rVV10": {"each_atom's_nearest_in_the_slab_ang": ["Mo 2.78, Mo 2.81, Mo 2.83, O 2.96, O 3.02"], "heights_over_the_clean_slab's_highest_atom_but_H_ang": [1.1], "largest_move_of_a_slab_atom_but_H_ang": 0.06, "bader_charge_e": 0.02, "atoms'_Hirshfeld_moments_muB": [0.0], "moment_of_the_cell_muB": 0.0, "work_function_eV": 4.63}}, "free_atom's_unpaired_electrons": {"r²SCAN+rVV10": 1.0, "RPBE": 1.0, "PBEsol": 1.0}, "bulk_metal_cohesive_energy_eV": {"r²SCAN+rVV10": 3.17, "RPBE": 2.02, "PBEsol": 3.09}, "clean_slab_in_r²SCAN+rVV10": {"work_function_eV": 5.16}, "other_runs": "Those of the lone adatom, the clean slab and the other references are in this pair's record of two atoms, and each smaller cluster's in its own.", "notes_on_the_results": {"doubts": ["With 4 Ag a learned potential gave a lower structure that came too near its periodic image, such as an endless chain, so a larger cell may hold a lower and longer shape.", "With 2 Ag a reacted structure lies lower in r²SCAN+rVV10, so the intact ones that the energies use are only metastable."]}, "run_times": ["relaxations with a learned potential, and not DFT, 5 runs (76 atoms): 1 to 14 s each on one shared H100.", "search for a cluster's structures on the learned potential PET-MAD-S v1.6.0 (76 atoms): 409 s on 8 vCPUs (AMD EPYC).", "search for a cluster's structures on the learned potential PET-OMat-S v1.0.0 (76 atoms): 646 s on 8 vCPUs (Intel Xeon).", "r²SCAN+rVV10 points of a first look at a cluster, in the DFT code, 7 runs (76 atoms): 10 to 12 s each on one H100.", "r²SCAN+rVV10 points of a first look at a cluster (first steps chosen on PET-OMat-S v1.0.0, corrected to them), in the DFT code, 8 runs (76 atoms): 16 to 24 s each on one H100.", "r²SCAN+rVV10 points of a first look at a cluster (first steps chosen on PET-MAD-S v1.6.0, corrected to them), in the DFT code, 4 runs (76 atoms): 18 to 60 s each on one H100.", "r²SCAN+rVV10 points that relax a cluster (first steps chosen on PET-OMat-S v1.0.0, corrected to them), in the DFT code, 4 runs (76 atoms): 25 to 45 s each on one H100.", "r²SCAN+rVV10 points that relax a cluster, with the search for lower states (first steps chosen on PET-MAD-S v1.6.0, corrected to them), in the DFT code (76 atoms): 98 s on one H100.", "r²SCAN+rVV10 points that relax a cluster, with the search for lower states (first steps chosen on PET-OMat-S v1.0.0, corrected to them), in the DFT code (76 atoms): 69 s on one H100.", "RPBE points that relax a cluster, with the search for lower states (first steps chosen on PET-MAD-S v1.6.0, corrected to them), in the DFT code (76 atoms): 37 s on one H100.", "PBEsol points that relax a cluster, with the search for lower states (first steps chosen on PET-MAD-S v1.6.0, corrected to them), in the DFT code (76 atoms): 32 s on one H100.", "r²SCAN+rVV10 single points of a cluster lifted off its slab, with the search for lower states, in the DFT code, 2 runs (4 atoms): 10 to 14 s each on one H100.", "RPBE points that relax a cluster, with the search for lower states (first steps chosen on PET-OMat-S v1.0.0, corrected to them), in the DFT code (76 atoms): 56 s on one H100.", "PBEsol points that relax a cluster, with the search for lower states (first steps chosen on PET-OMat-S v1.0.0, corrected to them), in the DFT code (76 atoms): 53 s on one H100."]}